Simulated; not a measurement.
{"material": "Fm-3m Pd(100) on C2/c Lu₂SiO₅(11-1)", "family": "metals on semiconductors and insulators", "design": {"substrate": "Lu2SiO5", "film": "Pd", "fit": 1}, "method": "One abrupt interface between two stoichiometric slabs in vacuum, at 0 K, with the film strained to the substrate. Indices are on the axes of each space group's standard setting. Each crystal was relaxed beforehand in r²SCAN+rVV10 in VASP. The learned potential PET-MAD ranked its faces and endings, and with D3 chose the arrangement, and but for magnetic metals and some other magnets set the film's thinning and inner displacements and each slab's far face, which DFT holds as they are. r²SCAN+rVV10 in our DFT code (PAW, 480 eV, dipole correction) relaxed up to 6 Å on each side of the interface, and the same atoms of each slab alone, for up to three pairs of endings. The values are those of the pair with the highest work of separation less the cost of its two cuts, which is the potential's less what the bare slabs gain in DFT. Band edges are those of the unstrained bulk crystals in HSE06, plus any spin–orbit shift from r²SCAN in VASP, lined up by the atoms' potentials in each slab's middle, and followed to the interface along any field there.", "check_against_measurements": {"summary": "The barriers were compared with published measurements on 249 pairs, whatever face was measured and with a pair's two barriers related by its measured gap, and were 0.45 eV off for electrons and 0.53 for holes (root mean square), with the largest misses on wide gaps. Their differences between two substrates under one metal beat predicting none, though for electrons only narrowly without the gaps of over 5 eV, but those between two metals on one substrate didn't: they were 0.44 eV off against 0.38, though 70% of those measured at 0.2 eV or more had the right sign. The works were compared with those of 62 pairs, mostly from liquid drops on ceramics or glass and then raised by 28% (the median by which the solid metals' calculated surface energies exceed their liquids' measured surface tensions), and were 0.76 J/m² too high on average, most of all on nitrides, SiC and diamond, and their differences were worse than predicting none (1.04 against 0.54 J/m²). The dipole is unchecked. Where two metals' barriers were calculated to differ by 0.65 eV or more, the measured difference was typically a third of that, so a ranking of metals is the calculation's, and may not hold in real contacts. The 25 electron barriers that were calculated at 0.6 eV or less, with 1.5 eV or more for holes, were 0.5 eV too low on average. About a fifth of the library was added after this comparison: most of its magnets, ordered alloys and semimetals, every crystal of over 24 atoms, and those with Pr, Nd or a noble gas. Eleven electron barriers with those metals, seven of them Cr's, were then 0.77 eV off, or 0.43 without Cr on BN, which was 2.2 eV too low. Three more were stopped unfinished.", "properties": {"electron barrier": {"bar": "missed, with an error in a change of substrate of 0.63 eV, against a bar of 0.40 and 1.31 for predicting no change", "least_change_taken_as_resolved": "0.65 eV"}, "hole barrier": {"bar": "missed, with an error in a change of substrate of 0.80 eV, against a bar of 0.40 and 1.71 for predicting no change", "least_change_taken_as_resolved": "0.8 eV"}}, "failed": {"a barrier's change between two metals on one substrate": "an error of 0.44 eV, against a bar of 0.40 and 0.38 for predicting no change", "work of separation": "an error in a change of 1.04 J/m², against a bar of 0.45 and 0.54 for predicting no change"}}, "known_limit": "Against measurements of liquid metals on crystals with a gap, this method's works of separation did worse than predicting no change. They are those of ideal, clean faces, and can be many times the measured ones, above all on diamond, SiC and nitrides. Where our DFT code holds a lanthanide's 4f shell in the core, it uses pslibrary's PAW files with an added f projector. That projector was set by agreement with VASP, so a repeat in VASP isn't wholly independent.", "warnings": ["The 4f electrons of Lu are held in the core, as for a trivalent atom, by pslibrary's PAW files with an added f projector that was set by agreement with VASP.", "Only those faces of Lu₂SiO₅ that have small cells were tried, so it may have one of lower energy.", "Nothing tests how far the two crystals would react in time, or whether this interface could be grown. Other faces, endings or oxygen contents can give very different values."], "caution": "Some of these results are doubtful; see the notes after them.", "substrate": {"formula": "Lu2SiO5", "space_group": "C2/c", "lattice_lengths_A": [14.141, 6.564, 10.09], "face": "(11-1)", "cells_in_the_ending": 1, "outer_planes_before_relaxing": "LuO₂, LuSiO₃ at 0.9 Å, Lu₂O at 1.6 Å, O₂ at 2.0 Å (the cut goes through a plane of LuO₃, and leaves it partly filled, with LuO₂)", "on_the_relaxed_bare_face": "each element's outermost atom lies at a depth of 0.0 Å for O, 0.3 Å for Lu and 0.9 Å for Si", "hse06_gap_eV": 6.52, "r2scan_rvv10_gap_without_spin_orbit_coupling_eV": 5.37, "spin_orbit_coupling_included": true, "bare_ionisation_energy_eV": 7.22, "bare_electron_affinity_eV": 0.71}, "film": {"formula": "Pd", "space_group": "Fm-3m", "lattice_lengths_A": [3.897, 3.897, 3.897], "face": "(100)", "cells_in_the_ending": 1, "outer_planes_before_relaxing": "Pd, Pd at 1.9 Å", "note": "The lattice lengths are the unstrained crystal's, and the bare levels the strained film's.", "bare_work_function_eV": 5.22}, "fit": "20 cells of Pd(100) on 2 of Lu₂SiO₅(11-1), with [010] along [1-10], in 145.2 Å² and 376 atoms; the film is strained by +0.2% and −4.6% in the plane and +3.4% along its normal", "values": {"electron_barrier_eV": 3.33, "hole_barrier_eV": 3.19, "work_of_separation_J_per_m2": 1.29, "shortest_distance_across_A": 2.07, "interface_dipole_eV": 1.18}, "standard_errors": {}, "definitions": {"electron_barrier_eV": "The substrate's conduction edge less the Fermi level.", "hole_barrier_eV": "The Fermi level less the substrate's valence edge.", "work_of_separation_J_per_m2": "The energy to part the interface into two relaxed slabs, with the film still strained.", "shortest_distance_across_A": "The shortest distance between an atom of the substrate and one of the film.", "interface_dipole_eV": "How far joining raises the film's levels against the substrate's, from where a common vacuum level puts them."}, "search": ["the learned potential PET-MAD, with D3's dispersion, relaxed 32 placings, and has a work of separation of 1.33 J/m² for this one", "Lu₂SiO₅ ends, before relaxing and in one cell of its face, in LuO₂, LuSiO₃ at 0.9 Å, Lu₂O at 1.6 Å, O₂ at 2.0 Å (the cut goes through a plane of LuO₃, and leaves it partly filled, with LuO₂)"], "other_endings": [], "bonding": "shortest distance across 2.07 Å (Pd–O, the film's atom first); contacts within 1.17 times their covalent radii and 0.7 Å of both atoms' shortest: Pd–O 4.1 per nm² at 2.07–2.35 Å, Pd–Lu 6.9 per nm² at 2.58–3.71 Å", "structure": {"cell_A": [[7.795, 0.0, 0.0], [-0.336, 18.626, 0.0], [0.0, 0.0, 48.0]], "symbols": "O O Lu O O Lu O Si O Lu Lu O O O Si O O Si O O O Lu Lu O Si O Lu O O Lu O O O O Lu O O Lu O Si O Lu Lu O O O Si O O Si O O O Lu Lu O Si O Lu O O Lu O O O O Lu O O Lu O Si O Lu Lu O O O Si O O Si O O O Lu Lu O Si O Lu O O Lu O O O O Lu O O Lu O Si O Lu Lu O O O Si O O Si O O O Lu Lu O Si O Lu O O Lu O O O O Lu O O Lu O Si O Lu Lu O O O Si O O Si O O O Lu Lu O Si O Lu O O Lu O O O O Lu O O Lu O Si O Lu Lu O O O Si O O Si O O O Lu Lu O Si O Lu O O Lu O O O O Lu O O Lu O Si O Lu Lu O O O Si O O Si O O O Lu Lu O Si O Lu O O Lu O O O O Lu O O Lu O Si O Lu Lu O O O Si O O Si O O O Lu Lu O Si O Lu O O Lu O O Pd Pd Pd Pd Pd Pd Pd Pd Pd Pd Pd Pd Pd Pd Pd Pd Pd Pd Pd Pd Pd Pd Pd Pd Pd Pd Pd Pd Pd Pd Pd Pd Pd Pd Pd Pd Pd Pd Pd Pd Pd Pd Pd Pd Pd Pd Pd Pd Pd Pd Pd Pd Pd Pd Pd Pd Pd Pd Pd Pd Pd Pd Pd Pd Pd Pd Pd Pd Pd Pd Pd Pd Pd Pd Pd Pd Pd Pd Pd Pd Pd Pd Pd Pd Pd Pd Pd Pd Pd Pd Pd Pd Pd Pd Pd Pd Pd Pd Pd Pd Pd Pd Pd Pd Pd Pd Pd Pd Pd Pd Pd Pd Pd Pd Pd Pd Pd Pd Pd Pd", "substrate_atoms": 256, "positions_from_the_learned_potential_A": [[3.35, 8.35, 7.33], [0.93, 3.57, 7.49], [3.95, 6.33, 7.7], [0.49, 0.86, 8.04], [2.92, 1.81, 8.19], [1.32, 8.33, 8.18], [5.24, 4.66, 8.11], [1.37, 2.22, 8.25], [2.16, 6.2, 8.63], [4.29, 0.45, 8.87], [0.43, 4.94, 9.0], [7.36, 7.1, 8.93], [4.71, 7.14, 9.48], [5.32, 2.29, 9.52], [5.16, 3.9, 9.52], [1.05, 2.71, 9.85], [2.41, 8.71, 9.95], [6.2, 7.62, 9.96], [6.01, 9.22, 10.05], [6.54, 4.28, 10.37], [3.87, 4.37, 10.42], [3.08, 6.43, 10.87], [7.05, 1.83, 10.82], [1.3, 5.29, 11.06], [2.05, 9.25, 11.46], [6.37, 7.04, 11.47], [2.28, 3.3, 11.55], [0.66, 0.2, 11.67], [3.12, 1.27, 11.66], [7.3, 5.18, 12.21], [2.68, 8.06, 12.36], [0.36, 3.14, 12.51], [6.13, 1.33, 12.75], [3.63, 5.74, 12.93], [6.78, 8.57, 13.02], [3.4, 3.17, 13.54], [5.83, 4.28, 13.58], [4.2, 1.12, 13.61], [0.07, 6.77, 13.67], [4.25, 4.53, 13.82], [4.99, 8.49, 14.17], [7.17, 2.66, 14.34], [3.22, 7.34, 14.41], [2.57, 0.09, 14.68], [7.66, 0.18, 14.89], [0.27, 4.58, 15.13], [0.13, 6.19, 15.18], [3.91, 5.03, 15.35], [5.32, 1.78, 15.38], [1.31, 0.62, 15.54], [1.16, 2.23, 15.6], [1.57, 6.63, 15.84], [6.66, 6.72, 16.05], [5.84, 8.78, 16.31], [2.06, 4.15, 16.38], [4.08, 7.63, 16.55], [4.98, 2.28, 16.9], [1.36, 0.04, 17.06], [5.03, 5.69, 17.12], [3.4, 2.53, 17.14], [5.83, 3.64, 17.18], [2.29, 7.55, 17.7], [5.6, 1.07, 17.8], [3.1, 5.48, 17.98], [1.1, 3.69, 18.21], [6.39, 8.1, 18.39], [1.91, 1.62, 18.49], [6.16, 5.54, 19.01], [0.8, 6.64, 19.05], [6.96, 3.49, 19.07], [2.84, 9.14, 19.13], [7.01, 6.89, 19.29], [0.12, 1.54, 19.64], [2.14, 5.02, 19.81], [6.16, 0.39, 19.88], [5.33, 2.46, 20.14], [2.63, 2.54, 20.35], [3.04, 6.94, 20.59], [2.89, 8.56, 20.65], [6.68, 7.4, 20.81], [0.29, 4.14, 20.84], [4.07, 2.98, 21.0], [3.93, 4.6, 21.06], [4.33, 9.0, 21.3], [1.63, 9.08, 21.51], [0.97, 1.83, 21.78], [4.82, 6.52, 21.85], [7.01, 0.68, 22.02], [-0.05, 4.64, 22.37], [4.13, 2.4, 22.52], [0.0, 8.05, 22.58], [6.17, 4.9, 22.61], [0.8, 6.0, 22.65], [5.22, 0.6, 23.17], [0.57, 3.44, 23.26], [5.85, 7.81, 23.43], [3.81, 6.03, 23.66], [1.52, 1.1, 23.88], [4.69, 3.99, 23.96], [1.08, 7.9, 24.55], [3.54, 8.96, 24.49], [1.9, 5.82, 24.58], [5.68, 2.12, 24.69], [1.99, 9.24, 24.72], [2.92, 3.87, 25.14], [4.92, 7.38, 25.38], [1.15, 2.72, 25.36], [0.31, 4.76, 25.78], [5.41, 5.01, 25.76], [5.98, 9.3, 25.81], [5.83, 1.55, 26.2], [1.9, 0.42, 26.33], [3.03, 6.38, 26.33], [6.8, 5.29, 26.62], [6.77, 6.9, 26.7], [7.32, 1.97, 26.7], [4.66, 2.14, 27.17], [3.8, 4.24, 27.21], [-0.11, 8.79, 27.19], [2.05, 3.04, 27.55], [3.03, 7.14, 27.8], [6.57, 4.51, 28.0], [3.0, 1.05, 28.19], [1.63, 7.85, 28.16], [4.08, 8.36, 27.6], [0.19, 2.94, 28.51], [3.48, 5.86, 28.69], [0.83, 0.8, 28.77], [3.18, 17.66, 7.33], [0.77, 12.89, 7.49], [3.79, 15.65, 7.7], [0.32, 10.18, 8.04], [2.75, 11.13, 8.19], [1.15, 17.64, 8.18], [5.07, 13.97, 8.11], [1.2, 11.53, 8.25], [1.99, 15.52, 8.63], [4.12, 9.76, 8.87], [0.27, 14.25, 9.0], [7.19, 16.41, 8.93], [4.54, 16.45, 9.48], [5.15, 11.6, 9.52], [4.99, 13.21, 9.52], [0.88, 12.03, 9.85], [2.24, 18.02, 9.95], [6.04, 16.93, 9.96], [5.85, 18.53, 10.05], [6.38, 13.6, 10.37], [3.7, 13.69, 10.42], [2.91, 15.75, 10.87], [6.88, 11.14, 10.82], [1.13, 14.6, 11.06], [1.88, 18.57, 11.46], [6.2, 16.35, 11.47], [2.11, 12.62, 11.55], [0.49, 9.51, 11.67], [2.95, 10.58, 11.66], [7.13, 14.49, 12.21], [2.51, 17.37, 12.36], [0.19, 12.45, 12.51], [5.97, 10.64, 12.75], [3.46, 15.05, 12.93], [6.61, 17.88, 13.02], [3.23, 12.49, 13.54], [5.66, 13.59, 13.58], [4.03, 10.44, 13.61], [-0.09, 16.08, 13.67], [4.08, 13.84, 13.82], [4.82, 17.81, 14.17], [7.0, 11.97, 14.34], [3.06, 16.65, 14.41], [2.4, 9.41, 14.68], [7.49, 9.49, 14.89], [0.1, 13.89, 15.13], [-0.04, 15.51, 15.18], [3.74, 14.34, 15.35], [5.15, 11.09, 15.38], [1.14, 9.93, 15.54], [1.0, 11.55, 15.6], [1.4, 15.95, 15.84], [6.49, 16.03, 16.05], [5.67, 18.09, 16.31], [1.89, 13.47, 16.38], [3.91, 16.94, 16.55], [4.81, 11.59, 16.9], [1.19, 9.35, 17.06], [4.86, 15.0, 17.12], [3.24, 11.85, 17.14], [5.66, 12.95, 17.18], [2.12, 16.86, 17.7], [5.43, 10.39, 17.8], [2.93, 14.8, 17.98], [0.93, 13.0, 18.21], [6.22, 17.41, 18.39], [1.74, 10.93, 18.49], [5.99, 14.85, 19.01], [0.63, 15.95, 19.05], [6.79, 12.8, 19.07], [2.67, 18.45, 19.13], [6.85, 16.2, 19.29], [-0.04, 10.86, 19.64], [1.97, 14.33, 19.81], [5.99, 9.7, 19.88], [5.16, 11.77, 20.14], [2.46, 11.85, 20.35], [2.87, 16.25, 20.59], [2.72, 17.87, 20.65], [6.51, 16.71, 20.81], [0.12, 13.45, 20.84], [3.9, 12.29, 21.0], [3.76, 13.91, 21.06], [4.16, 18.31, 21.3], [1.46, 18.39, 21.51], [0.81, 11.14, 21.78], [4.65, 15.83, 21.85], [6.84, 9.99, 22.02], [-0.22, 13.96, 22.37], [3.96, 11.71, 22.52], [-0.17, 17.36, 22.58], [6.0, 14.21, 22.61], [0.63, 15.31, 22.65], [5.05, 9.91, 23.17], [0.4, 12.75, 23.26], [5.7, 17.15, 23.45], [3.61, 15.38, 23.67], [1.37, 10.43, 23.81], [4.47, 13.34, 23.92], [0.88, 17.23, 24.59], [3.38, 18.27, 24.48], [1.72, 15.19, 24.67], [5.45, 11.54, 24.64], [1.83, 18.54, 24.79], [2.74, 13.24, 25.19], [4.76, 16.65, 25.34], [1.0, 12.02, 25.36], [0.15, 14.08, 25.86], [5.23, 14.3, 25.71], [5.6, 18.56, 26.21], [5.67, 10.86, 26.09], [1.64, 9.82, 26.21], [2.89, 15.95, 26.38], [6.59, 14.58, 26.62], [6.5, 16.2, 26.69], [7.12, 11.36, 26.63], [4.47, 11.25, 27.12], [3.73, 13.35, 27.23], [-0.23, 18.01, 27.3], [1.91, 12.21, 27.58], [2.61, 16.25, 27.98], [6.26, 13.77, 27.97], [2.77, 10.12, 28.08], [1.02, 16.46, 28.24], [3.4, 17.62, 28.38], [-0.03, 12.25, 28.49], [3.25, 14.9, 28.64], [0.36, 10.12, 28.8], [1.35, 6.6, 40.67], [1.39, 4.74, 38.67], [1.36, 6.6, 36.67], [1.4, 4.76, 34.68], [1.36, 6.63, 32.66], [1.37, 4.71, 30.71], [3.27, 8.46, 40.67], [3.3, 6.6, 38.67], [3.27, 8.47, 36.67], [3.32, 6.61, 34.68], [3.31, 8.43, 32.65], [3.33, 6.6, 30.67], [5.25, 6.6, 40.67], [5.28, 4.74, 38.67], [5.26, 6.6, 36.67], [5.28, 4.75, 34.68], [5.26, 6.61, 32.65], [5.31, 4.68, 30.66], [7.16, 8.46, 40.67], [7.2, 6.6, 38.67], [7.17, 8.47, 36.67], [7.2, 6.62, 34.69], [7.17, 8.44, 32.64], [7.19, 6.57, 30.65], [1.28, 10.32, 40.67], [1.32, 8.46, 38.67], [1.29, 10.33, 36.67], [1.34, 8.47, 34.68], [1.31, 10.27, 32.69], [1.32, 8.44, 30.6], [3.2, 12.19, 40.67], [3.23, 10.32, 38.67], [3.21, 12.19, 36.67], [3.26, 10.33, 34.65], [3.24, 12.25, 32.67], [3.26, 10.33, 30.75], [5.18, 10.32, 40.67], [5.22, 8.46, 38.67], [5.19, 10.33, 36.67], [5.23, 8.48, 34.66], [5.24, 10.32, 32.62], [5.23, 8.47, 30.58], [7.1, 12.19, 40.67], [7.13, 10.32, 38.67], [7.1, 12.19, 36.67], [7.15, 10.33, 34.66], [7.11, 12.2, 32.66], [7.12, 10.33, 30.61], [1.22, 14.05, 40.67], [1.25, 12.19, 38.67], [1.22, 14.05, 36.67], [1.26, 12.2, 34.65], [1.2, 14.13, 32.64], [1.32, 12.18, 30.82], [3.13, 15.91, 40.67], [3.17, 14.05, 38.67], [3.14, 15.92, 36.67], [3.17, 14.07, 34.67], [3.13, 15.92, 32.62], [3.15, 14.04, 30.59], [5.11, 14.05, 40.67], [5.15, 12.19, 38.67], [5.12, 14.05, 36.67], [5.16, 12.19, 34.66], [5.13, 14.07, 32.64], [5.14, 12.2, 30.6], [7.03, 15.91, 40.67], [7.06, 14.05, 38.67], [7.04, 15.92, 36.67], [7.07, 14.07, 34.66], [7.02, 15.95, 32.64], [7.07, 14.05, 30.63], [1.15, 17.77, 40.67], [1.18, 15.91, 38.67], [1.16, 17.78, 36.67], [1.19, 15.92, 34.67], [1.17, 17.74, 32.64], [1.1, 15.99, 30.51], [3.4, 1.01, 40.67], [3.1, 17.77, 38.67], [3.41, 1.02, 36.67], [3.1, 17.76, 34.66], [3.38, 0.97, 32.63], [3.17, 17.81, 30.54], [5.05, 17.77, 40.67], [5.08, 15.91, 38.67], [5.05, 17.78, 36.67], [5.08, 15.91, 34.66], [5.02, 17.77, 32.64], [5.11, 15.9, 30.63], [7.3, 1.01, 40.67], [7.0, 17.77, 38.67], [7.3, 1.02, 36.67], [6.99, 17.76, 34.69], [7.29, 0.94, 32.76], [6.92, 17.82, 30.63], [1.42, 2.87, 40.67], [1.45, 1.01, 38.67], [1.42, 2.88, 36.67], [1.46, 0.99, 34.68], [1.46, 2.86, 32.73], [1.43, 1.03, 30.71], [3.33, 4.74, 40.67], [3.37, 2.87, 38.67], [3.34, 4.74, 36.67], [3.36, 2.87, 34.69], [3.34, 4.75, 32.68], [3.35, 2.88, 30.61], [5.32, 2.87, 40.67], [5.35, 1.01, 38.67], [5.32, 2.88, 36.67], [5.34, 1.0, 34.68], [5.24, 2.87, 32.72], [5.36, 1.08, 30.64], [7.23, 4.74, 40.67], [7.27, 2.87, 38.67], [7.24, 4.74, 36.67], [7.27, 2.87, 34.68], [7.24, 4.8, 32.75], [7.23, 2.87, 30.99]], "relaxed_positions_A": [[3.35, 8.35, 7.33], [0.93, 3.57, 7.49], [3.95, 6.33, 7.7], [0.49, 0.86, 8.04], [2.92, 1.81, 8.19], [1.32, 8.33, 8.18], [5.24, 4.66, 8.11], [1.37, 2.22, 8.25], [2.16, 6.2, 8.63], [4.29, 0.45, 8.87], [0.43, 4.94, 9.0], [7.36, 7.1, 8.93], [4.71, 7.14, 9.48], [5.32, 2.29, 9.52], [5.16, 3.9, 9.52], [1.05, 2.71, 9.85], [2.41, 8.71, 9.95], [6.2, 7.62, 9.96], [6.01, 9.22, 10.05], [6.54, 4.28, 10.37], [3.87, 4.37, 10.42], [3.08, 6.43, 10.87], [7.05, 1.83, 10.82], [1.3, 5.29, 11.06], [2.05, 9.25, 11.46], [6.37, 7.04, 11.47], [2.28, 3.3, 11.55], [0.66, 0.2, 11.67], [3.12, 1.27, 11.66], [7.3, 5.18, 12.21], [2.68, 8.06, 12.36], [0.36, 3.14, 12.51], [6.13, 1.33, 12.75], [3.63, 5.74, 12.93], [6.78, 8.57, 13.02], [3.4, 3.17, 13.54], [5.83, 4.28, 13.58], [4.2, 1.12, 13.61], [0.07, 6.77, 13.67], [4.25, 4.53, 13.82], [4.99, 8.49, 14.17], [7.17, 2.66, 14.34], [3.22, 7.34, 14.41], [2.57, 0.09, 14.68], [7.66, 0.18, 14.89], [0.27, 4.58, 15.13], [0.13, 6.19, 15.18], [3.91, 5.03, 15.35], [5.32, 1.78, 15.38], [1.31, 0.62, 15.54], [1.16, 2.23, 15.6], [1.57, 6.63, 15.84], [6.66, 6.72, 16.05], [5.84, 8.78, 16.31], [2.06, 4.15, 16.38], [4.08, 7.63, 16.55], [4.98, 2.28, 16.9], [1.36, 0.04, 17.06], [5.03, 5.69, 17.12], [3.4, 2.53, 17.14], [5.83, 3.64, 17.18], [2.29, 7.55, 17.7], [5.6, 1.07, 17.8], [3.1, 5.48, 17.98], [1.1, 3.69, 18.21], [6.39, 8.1, 18.39], [1.91, 1.62, 18.49], [6.16, 5.54, 19.01], [0.8, 6.64, 19.05], [6.96, 3.49, 19.07], [2.84, 9.14, 19.13], [7.01, 6.89, 19.29], [0.12, 1.54, 19.64], [2.14, 5.02, 19.81], [6.16, 0.39, 19.88], [5.33, 2.46, 20.14], [2.63, 2.54, 20.35], [3.04, 6.94, 20.59], [2.89, 8.56, 20.65], [6.68, 7.4, 20.81], [0.29, 4.14, 20.84], [4.07, 2.98, 21.0], [3.93, 4.6, 21.06], [4.33, 9.0, 21.3], [1.63, 9.08, 21.51], [0.97, 1.83, 21.78], [4.82, 6.52, 21.85], [7.01, 0.68, 22.02], [-0.05, 4.64, 22.37], [4.13, 2.4, 22.52], [0.0, 8.05, 22.58], [6.17, 4.9, 22.61], [0.8, 6.0, 22.65], [5.22, 0.6, 23.17], [0.57, 3.44, 23.26], [5.86, 7.82, 23.43], [3.84, 6.03, 23.66], [1.54, 1.13, 23.86], [4.69, 4.0, 23.94], [1.1, 7.9, 24.51], [3.55, 8.97, 24.48], [1.92, 5.83, 24.53], [5.66, 2.13, 24.66], [1.99, 9.25, 24.7], [2.91, 3.89, 25.1], [4.92, 7.39, 25.34], [1.15, 2.74, 25.32], [0.32, 4.79, 25.7], [5.41, 4.96, 25.76], [5.96, 9.31, 25.86], [5.83, 1.57, 26.17], [1.88, 0.41, 26.29], [3.05, 6.4, 26.26], [6.83, 5.29, 26.57], [6.74, 6.91, 26.61], [7.32, 2.02, 26.66], [4.63, 2.16, 27.12], [3.75, 4.25, 27.13], [-0.1, 8.76, 27.14], [2.04, 3.02, 27.47], [2.99, 7.14, 27.74], [6.71, 4.55, 27.99], [2.99, 1.06, 28.1], [1.55, 7.77, 28.1], [3.99, 8.39, 27.56], [0.21, 2.92, 28.48], [3.48, 5.84, 28.61], [0.86, 0.79, 28.69], [3.18, 17.66, 7.33], [0.77, 12.89, 7.49], [3.79, 15.65, 7.7], [0.32, 10.18, 8.04], [2.75, 11.13, 8.19], [1.15, 17.64, 8.18], [5.07, 13.97, 8.11], [1.2, 11.53, 8.25], [1.99, 15.52, 8.63], [4.12, 9.76, 8.87], [0.27, 14.25, 9.0], [7.19, 16.41, 8.93], [4.54, 16.45, 9.48], [5.15, 11.6, 9.52], [4.99, 13.21, 9.52], [0.88, 12.03, 9.85], [2.24, 18.02, 9.95], [6.04, 16.93, 9.96], [5.85, 18.53, 10.05], [6.38, 13.6, 10.37], [3.7, 13.69, 10.42], [2.91, 15.75, 10.87], [6.88, 11.14, 10.82], [1.13, 14.6, 11.06], [1.88, 18.57, 11.46], [6.2, 16.35, 11.47], [2.11, 12.62, 11.55], [0.49, 9.51, 11.67], [2.95, 10.58, 11.66], [7.13, 14.49, 12.21], [2.51, 17.37, 12.36], [0.19, 12.45, 12.51], [5.97, 10.64, 12.75], [3.46, 15.05, 12.93], [6.61, 17.88, 13.02], [3.23, 12.49, 13.54], [5.66, 13.59, 13.58], [4.03, 10.44, 13.61], [-0.09, 16.08, 13.67], [4.08, 13.84, 13.82], [4.82, 17.81, 14.17], [7.0, 11.97, 14.34], [3.06, 16.65, 14.41], [2.4, 9.41, 14.68], [7.49, 9.49, 14.89], [0.1, 13.89, 15.13], [-0.04, 15.51, 15.18], [3.74, 14.34, 15.35], [5.15, 11.09, 15.38], [1.14, 9.93, 15.54], [1.0, 11.55, 15.6], [1.4, 15.95, 15.84], [6.49, 16.03, 16.05], [5.67, 18.09, 16.31], [1.89, 13.47, 16.38], [3.91, 16.94, 16.55], [4.81, 11.59, 16.9], [1.19, 9.35, 17.06], [4.86, 15.0, 17.12], [3.24, 11.85, 17.14], [5.66, 12.95, 17.18], [2.12, 16.86, 17.7], [5.43, 10.39, 17.8], [2.93, 14.8, 17.98], [0.93, 13.0, 18.21], [6.22, 17.41, 18.39], [1.74, 10.93, 18.49], [5.99, 14.85, 19.01], [0.63, 15.95, 19.05], [6.79, 12.8, 19.07], [2.67, 18.45, 19.13], [6.85, 16.2, 19.29], [-0.04, 10.86, 19.64], [1.97, 14.33, 19.81], [5.99, 9.7, 19.88], [5.16, 11.77, 20.14], [2.46, 11.85, 20.35], [2.87, 16.25, 20.59], [2.72, 17.87, 20.65], [6.51, 16.71, 20.81], [0.12, 13.45, 20.84], [3.9, 12.29, 21.0], [3.76, 13.91, 21.06], [4.16, 18.31, 21.3], [1.46, 18.39, 21.51], [0.81, 11.14, 21.78], [4.65, 15.83, 21.85], [6.84, 9.99, 22.02], [-0.22, 13.96, 22.37], [3.96, 11.71, 22.52], [-0.17, 17.36, 22.58], [6.0, 14.21, 22.61], [0.63, 15.31, 22.65], [5.05, 9.91, 23.17], [0.4, 12.75, 23.26], [5.7, 17.16, 23.44], [3.66, 15.38, 23.67], [1.38, 10.45, 23.8], [4.49, 13.33, 23.91], [0.92, 17.23, 24.52], [3.4, 18.28, 24.48], [1.74, 15.19, 24.6], [5.42, 11.52, 24.62], [1.84, 18.55, 24.75], [2.74, 13.25, 25.14], [4.77, 16.65, 25.29], [1.0, 12.04, 25.31], [0.18, 14.11, 25.76], [5.24, 14.24, 25.74], [5.62, 18.57, 26.18], [5.66, 10.89, 26.08], [1.61, 9.83, 26.19], [2.91, 15.94, 26.31], [6.64, 14.6, 26.58], [6.52, 16.22, 26.58], [7.11, 11.43, 26.59], [4.45, 11.3, 27.1], [3.65, 13.38, 27.14], [-0.23, 18.01, 27.25], [1.89, 12.21, 27.48], [2.6, 16.27, 27.9], [6.46, 13.86, 28.0], [2.74, 10.16, 28.03], [1.02, 16.47, 28.14], [3.38, 17.65, 28.29], [0.01, 12.24, 28.44], [3.23, 14.9, 28.57], [0.4, 10.12, 28.7], [1.38, 6.6, 40.64], [1.41, 4.73, 38.65], [1.38, 6.6, 36.64], [1.42, 4.76, 34.65], [1.39, 6.62, 32.61], [1.39, 4.69, 30.66], [3.29, 8.46, 40.64], [3.33, 6.6, 38.65], [3.3, 8.46, 36.64], [3.34, 6.62, 34.64], [3.33, 8.42, 32.58], [3.37, 6.55, 30.6], [5.27, 6.6, 40.64], [5.31, 4.73, 38.65], [5.28, 6.6, 36.64], [5.3, 4.75, 34.65], [5.29, 6.6, 32.6], [5.35, 4.67, 30.59], [7.19, 8.46, 40.64], [7.22, 6.6, 38.65], [7.19, 8.46, 36.64], [7.23, 6.63, 34.66], [7.2, 8.42, 32.58], [7.22, 6.58, 30.56], [1.31, 10.32, 40.64], [1.34, 8.46, 38.65], [1.32, 10.33, 36.64], [1.37, 8.47, 34.63], [1.32, 10.25, 32.61], [1.4, 8.42, 30.5], [3.22, 12.18, 40.64], [3.26, 10.32, 38.65], [3.23, 12.19, 36.64], [3.28, 10.33, 34.6], [3.27, 12.25, 32.62], [3.29, 10.34, 30.68], [5.21, 10.32, 40.64], [5.24, 8.46, 38.65], [5.21, 10.33, 36.64], [5.24, 8.48, 34.62], [5.28, 10.3, 32.57], [5.24, 8.45, 30.5], [7.12, 12.18, 40.64], [7.16, 10.32, 38.65], [7.13, 12.19, 36.64], [7.17, 10.32, 34.62], [7.12, 12.21, 32.6], [7.15, 10.29, 30.53], [1.24, 14.05, 40.64], [1.28, 12.18, 38.65], [1.25, 14.05, 36.64], [1.29, 12.19, 34.59], [1.21, 14.15, 32.57], [1.33, 12.19, 30.77], [3.16, 15.91, 40.64], [3.19, 14.05, 38.65], [3.16, 15.91, 36.64], [3.19, 14.06, 34.62], [3.16, 15.92, 32.55], [3.22, 14.02, 30.52], [5.14, 14.05, 40.64], [5.17, 12.18, 38.65], [5.15, 14.05, 36.64], [5.19, 12.19, 34.61], [5.16, 14.08, 32.58], [5.19, 12.17, 30.57], [7.05, 15.91, 40.64], [7.09, 14.05, 38.65], [7.06, 15.91, 36.64], [7.1, 14.06, 34.63], [7.04, 15.94, 32.58], [7.07, 14.07, 30.51], [1.17, 17.77, 40.64], [1.21, 15.91, 38.65], [1.18, 17.78, 36.64], [1.22, 15.91, 34.63], [1.19, 17.73, 32.59], [1.1, 16.0, 30.44], [3.43, 1.01, 40.64], [3.12, 17.77, 38.65], [3.43, 1.01, 36.64], [3.13, 17.75, 34.62], [3.41, 0.97, 32.59], [3.18, 17.82, 30.48], [5.07, 17.77, 40.64], [5.11, 15.91, 38.65], [5.08, 17.78, 36.64], [5.1, 15.91, 34.62], [5.05, 17.77, 32.6], [5.13, 15.94, 30.56], [7.32, 1.01, 40.64], [7.02, 17.77, 38.65], [7.33, 1.01, 36.64], [7.02, 17.75, 34.65], [7.32, 0.94, 32.71], [6.94, 17.83, 30.56], [1.44, 2.87, 40.64], [1.48, 1.01, 38.65], [1.45, 2.88, 36.64], [1.49, 0.98, 34.64], [1.49, 2.86, 32.69], [1.46, 1.04, 30.66], [3.36, 4.73, 40.64], [3.39, 2.87, 38.65], [3.36, 4.74, 36.64], [3.39, 2.86, 34.66], [3.37, 4.75, 32.64], [3.39, 2.88, 30.56], [5.34, 2.87, 40.64], [5.38, 1.01, 38.65], [5.35, 2.88, 36.64], [5.36, 0.99, 34.65], [5.27, 2.87, 32.69], [5.37, 1.08, 30.58], [7.26, 4.73, 40.64], [7.29, 2.87, 38.65], [7.26, 4.74, 36.64], [7.29, 2.87, 34.64], [7.25, 4.81, 32.7], [7.26, 2.87, 30.95]], "largest_force_eV_per_A": 0.067}, "notes_on_the_results": {"warnings": ["Lu₂SiO₅'s bare levels, and so the dipole, are those of its partly filled plane, and may be far from a real surface's. So may the line-up, where the crystals hardly bond."]}, "run_times": ["structure search with the learned potential PET-MAD and D3 (376 atoms): 1,309 s on 16 vCPUs (AMD EPYC).", "r²SCAN+rVV10 potentials and edges of a bulk crystal in our DFT code (32 atoms): 26 s on 16 vCPUs (AMD EPYC).", "HSE06 band edges of a bulk crystal in our DFT code (32 atoms): 62 s on 60 vCPUs (AMD EPYC).", "r²SCAN+rVV10 relaxation of a slab in our DFT code, 2 runs (376 atoms): 5,163 to 9,563 s each on 60 vCPUs (AMD EPYC, Intel Xeon).", "r²SCAN+rVV10 single point of a slab in our DFT code (376 atoms): 4,409 s on 60 vCPUs (AMD EPYC).", "r²SCAN+rVV10 relaxation of a slab in our DFT code (256 atoms): 2,128 s on 16 vCPUs (AMD EPYC).", "r²SCAN+rVV10 single point of a slab in our DFT code (256 atoms): 2,148 s on 16 vCPUs (AMD EPYC).", "r²SCAN+rVV10 relaxation of a slab in our DFT code (120 atoms): 87 s on 16 vCPUs (AMD EPYC).", "r²SCAN+rVV10 single point of a slab in our DFT code (120 atoms): 247 s on 16 vCPUs (AMD EPYC)."]}